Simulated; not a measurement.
{"series": "Adsorption of single atoms on fluorinated bixbyite Y₂O₃(111), with 3.1 bridging F per nm²", "what_changes": "the element", "about": "These values are gathered from the members' own records, and the series may have further members that aren't given here. A pair of members is compared in the methods that have both. The methods disagree on it if two put it in opposite orders, each by more than any stated margin, and it's otherwise too close to tell if one is within that margin. Signs are counted likewise. A percentage is null where the mean size is within the margin. Agreement between methods doesn't show that they're right.", "quantities": [{"quantity": "adsorption energy, in eV", "methods_and_checks": ["Plane-wave PAW DFT, with one adsorbate in a periodic slab's cell. A learned potential proposed the poses, r²SCAN+rVV10 relaxed the best, and the other functionals took its lowest structure, which they relaxed again on metals and left as it was elsewhere, so another form may be lower in them. Each value is for the lowest structure found in which the adsorbate stays whole, counted from the clean slab and the free adsorbate, and is negative for binding. A member that reacted in every start, or in effect in its lowest structure, is missing. Reactions weren't searched for and no barrier was calculated, so a member with no remark on a lower product may be only metastable too. Members can also differ in their cell, as each one's coverage shows, and unlike surfaces in their slab's thickness and in how fully they're ended."], "members": [{"member": "H", "note": "0.5 per nm²; H bonded to the surface's O at 0.96 Å; its class is unchecked against measurements", "r²SCAN+rVV10": -1.27, "rev-vdW-DF2": -1.3, "RPBE-D3": -1.16, "HSE06-D3": -1.27, "ωB97M-V": -0.97}, {"member": "N", "note": "0.5 per nm²; N bonded to the surface's Y at 2.29 Å, with 1 Y–O bond of the slab opened; its class is unchecked against measurements", "r²SCAN+rVV10": -1.87, "rev-vdW-DF2": -2.18, "RPBE-D3": -1.9, "HSE06-D3": -1.9, "ωB97M-V": -1.75}, {"member": "O", "note": "0.5 per nm²; O bonded to the surface's Y at 2.30 Å; its class is unchecked against measurements", "r²SCAN+rVV10": -2.99, "rev-vdW-DF2": -3.25, "RPBE-D3": -2.75, "HSE06-D3": -2.79, "ωB97M-V": -2.86}, {"member": "Cl", "note": "0.5 per nm²; Cl bonded to the surface's Y at 2.92 Å; this state may have a partly filled band, so its energy may depend more than usual on the coverage; its class is unchecked against measurements; its own record has a doubt", "r²SCAN+rVV10": -2.2, "rev-vdW-DF2": -2.28, "RPBE-D3": -2.1, "HSE06-D3": -1.52}], "agreement": {"margin": 0.05, "all methods": {"on_each_member's_sign": {"agree": 4, "disagree": 0}, "on_each_pair's_order": {"agree": 5, "disagree": 1}}, "rev-vdW-DF2 against r²SCAN+rVV10": {"on_each_member's_sign": {"agree": 4, "disagree": 0}, "on_each_pair's_order": {"agree": 6, "disagree": 0}, "mean_difference": -0.17, "mean_absolute_difference_as_percent_of_the_mean_size": 8.2, "mean_absolute_difference_in_changes_between_members_as_percent_of_their_mean_size": 18.6}, "RPBE-D3 against r²SCAN+rVV10": {"on_each_member's_sign": {"agree": 4, "disagree": 0}, "on_each_pair's_order": {"agree": 6, "disagree": 0}, "mean_difference": 0.105, "mean_absolute_difference_as_percent_of_the_mean_size": 5.8, "mean_absolute_difference_in_changes_between_members_as_percent_of_their_mean_size": 14.9}, "HSE06-D3 against r²SCAN+rVV10": {"on_each_member's_sign": {"agree": 4, "disagree": 0}, "on_each_pair's_order": {"agree": 5, "disagree": 1}, "mean_difference": 0.213, "mean_absolute_difference_as_percent_of_the_mean_size": 10.9, "mean_absolute_difference_in_changes_between_members_as_percent_of_their_mean_size": 42.4}, "ωB97M-V against r²SCAN+rVV10": {"on_each_member's_sign": {"agree": 3, "disagree": 0}, "on_each_pair's_order": {"agree": 3, "disagree": 0}, "mean_difference": 0.183, "mean_absolute_difference_as_percent_of_the_mean_size": 9.0, "mean_absolute_difference_in_changes_between_members_as_percent_of_their_mean_size": 10.5}}}]}